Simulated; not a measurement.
{"material": "Fm-3m RbI(110) on F-43m GaN(110)", "family": "junctions of semiconductors and insulators", "design": {"substrate": "GaN F-43m", "film": "RbI", "fit": 1}, "method": "One abrupt interface between two stoichiometric slabs in vacuum, at 0 K, with the film strained to the substrate. Indices are on the axes of each space group's standard setting. Each crystal was relaxed beforehand in r²SCAN+rVV10 in VASP. The learned potential PET-MAD ranked its faces and endings, and with D3 chose the arrangement, and but for magnetic metals and some other magnets set the film's thinning and inner displacements and each slab's far face, which DFT holds as they are. r²SCAN+rVV10 in our DFT code (PAW, 480 eV, dipole correction) relaxed up to 6 Å on each side of the interface, and the same atoms of each slab alone, for up to three pairs of endings. The values are those of the pair with the highest work of separation less the cost of its two cuts, which is the potential's less what the bare slabs gain in DFT. Band edges are those of the unstrained bulk crystals in HSE06, plus any spin–orbit shift from r²SCAN in VASP, lined up by the atoms' potentials in each slab's middle, and followed to the interface along any field there.", "check_against_measurements": {"summary": "The valence offsets were compared with published measurements on 103 pairs, whatever face was measured, and the conduction offsets on 40, many of them derived from measured gaps. They were 0.91 and 0.93 eV off (root mean square). Half of the valence offsets were within 0.38 eV, but 19 missed by over 1 eV, and the worst by 3.9 eV. Sorted afterwards, those with a face that is said to be made neutral by a partly filled plane, or with a warning of a field, did no better than predicting no change, and those with a gap of over 6 eV were about 1.2 eV off. The work and the dipole are unchecked. About a fifth of the library was added after this comparison: most of its magnets, ordered alloys and semimetals, every crystal of over 24 atoms, and those with Pr, Nd or a noble gas.", "properties": {"valence offset": {"bar": "missed, with a mean error in a change of 0.92 eV, against a bar of 0.35 and 1.76 for predicting no change", "least_change_taken_as_resolved": "0.95 eV"}, "conduction offset": {"bar": "missed, with a mean error in a change of 0.70 eV, against a bar of 0.35 and 1.42 for predicting no change", "least_change_taken_as_resolved": "0.95 eV"}}}, "known_limit": "Our DFT code often warns that a k-mesh, which is shifted off Γ, lacks the crystal's symmetry. For 107 bulk crystals with that warning, the HSE06 gaps were within 0.1 eV of VASP's. Its effect on the slabs is untested.", "warnings": ["Nothing tests how far the two crystals would react in time, or whether this interface could be grown. Other faces, endings or oxygen contents can give very different values."], "caution": "Some of these results are doubtful; see the notes after them.", "substrate": {"formula": "GaN", "space_group": "F-43m", "lattice_lengths_A": [4.497, 4.497, 4.497], "face": "(110)", "cells_in_the_ending": 1, "outer_planes_before_relaxing": "GaN, GaN at 1.6 Å", "on_the_relaxed_bare_face": "each element's outermost atom lies at a depth of 0.0 Å for N and 0.2 Å for Ga", "hse06_gap_eV": 3.0, "r2scan_rvv10_gap_without_spin_orbit_coupling_eV": 2.14, "spin_orbit_coupling_included": true, "bare_ionisation_energy_eV": 6.66, "bare_electron_affinity_eV": 3.66}, "film": {"formula": "RbI", "space_group": "Fm-3m", "lattice_lengths_A": [7.315, 7.315, 7.315], "face": "(110)", "cells_in_the_ending": 1, "outer_planes_before_relaxing": "RbI, RbI at 2.6 Å", "on_the_relaxed_bare_face": "each element's outermost atom lies at a depth of 0.0 Å for I and 0.1 Å for Rb", "note": "The lattice lengths are the unstrained crystal's, and the bare levels the strained film's.", "hse06_gap_eV": 4.61, "r2scan_rvv10_gap_without_spin_orbit_coupling_eV": 4.42, "spin_orbit_coupling_included": true, "bare_ionisation_energy_eV": 5.93, "bare_electron_affinity_eV": 1.33}, "fit": "3 cells of RbI(110) on 8 of GaN(110), with [1-1-2] along [001], in 114.4 Å² and 234 atoms; the film is strained by +0.4% and +0.4% in the plane and −0.2% along its normal", "values": {"valence_offset_eV": -0.59, "conduction_offset_eV": 1.02, "work_of_separation_J_per_m2": 0.38, "shortest_distance_across_A": 2.77, "interface_dipole_eV": -1.32, "alignment": "straddling (type I), with the lower conduction edge in GaN and the higher valence edge in GaN"}, "standard_errors": {}, "definitions": {"valence_offset_eV": "The film's valence edge less the substrate's.", "conduction_offset_eV": "The film's conduction edge less the substrate's.", "work_of_separation_J_per_m2": "The energy to part the interface into two relaxed slabs, with the film still strained.", "shortest_distance_across_A": "The shortest distance between an atom of the substrate and one of the film.", "interface_dipole_eV": "How far joining raises the film's levels against the substrate's, from where a common vacuum level puts them."}, "search": ["the learned potential PET-MAD, with D3's dispersion, relaxed 32 placings, and has a work of separation of 0.40 J/m² for this one", "GaN ends, before relaxing and in one cell of its face, in GaN, GaN at 1.6 Å", "RbI ends, before relaxing and in one cell of its face, in RbI, RbI at 2.6 Å"], "other_endings": [], "bonding": "shortest distance across 2.77 Å (I–Ga, the film's atom first); contacts within 1.17 times their covalent radii and 0.7 Å of both atoms' shortest: I–Ga 2.6 per nm² at 2.77–2.96 Å, Rb–N 3.5 per nm² at 2.90–3.15 Å, Rb–Ga 2.6 per nm² at 3.21–3.59 Å", "structure": {"cell_A": [[0.0, 8.993, 0.0], [-12.718, 0.0, 0.0], [0.0, 0.0, 50.4]], "symbols": "Ga N Ga N Ga N Ga N Ga N Ga N Ga N Ga N Ga N Ga N Ga N Ga N Ga N Ga N Ga N Ga N Ga N Ga N Ga N Ga N Ga N Ga N Ga N Ga N Ga N Ga N Ga N Ga N Ga N Ga N Ga N Ga N Ga N Ga N Ga N Ga N Ga N Ga N Ga N Ga N Ga N Ga N Ga N Ga N Ga N Ga N Ga N Ga N Ga N Ga N Ga N Ga N Ga N Ga N Ga N Ga N Ga N Ga N Ga N Ga N Ga N Ga N Ga N Ga N Ga N Ga N Ga N Ga N Ga N Ga N Ga N Ga N Ga N Ga N Ga N Ga N Ga N Ga N Ga N Ga N Ga N Ga N Ga N Ga N Ga N Ga N Ga N Ga N Ga N Ga N Ga N Ga N Ga N Ga N Ga N Ga N Rb I Rb I Rb I Rb I Rb I Rb I Rb I Rb I Rb I Rb I Rb I Rb I Rb I Rb I Rb I Rb I Rb I Rb I Rb I Rb I Rb I", "substrate_atoms": 192, "positions_from_the_learned_potential_A": [[-7.95, 2.47, 7.67], [-6.36, 3.36, 7.44], [-9.54, 0.02, 9.0], [-7.95, 1.12, 9.04], [-7.95, 2.26, 10.65], [-9.54, 3.38, 10.62], [-9.54, 0.0, 12.22], [-7.95, 1.12, 12.22], [-7.95, 2.25, 13.81], [-9.54, 3.37, 13.81], [-6.36, 0.0, 15.4], [-7.95, 1.12, 15.4], [-7.95, 2.25, 16.99], [-6.36, 3.37, 16.99], [-9.54, 0.0, 18.58], [-7.95, 1.12, 18.58], [-7.95, 2.26, 20.17], [-9.54, 3.37, 20.18], [-9.53, 0.01, 21.72], [-7.95, 1.15, 21.78], [-7.96, 2.28, 23.42], [-9.54, 3.39, 23.43], [-9.57, 0.19, 24.66], [-7.96, 1.05, 24.97], [-7.95, 6.96, 7.67], [-6.36, 7.86, 7.44], [-9.54, 4.51, 9.0], [-7.95, 5.61, 9.04], [-7.95, 6.75, 10.65], [-9.54, 7.88, 10.62], [-9.54, 4.5, 12.22], [-7.95, 5.62, 12.22], [-7.95, 6.74, 13.81], [-9.54, 7.87, 13.81], [-6.36, 4.5, 15.4], [-7.95, 5.62, 15.4], [-7.95, 6.74, 16.99], [-6.36, 7.87, 16.99], [-9.54, 4.5, 18.58], [-7.95, 5.62, 18.58], [-7.95, 6.73, 20.17], [-9.54, 7.87, 20.16], [-9.54, 4.49, 21.78], [-7.95, 5.61, 21.76], [-7.94, 6.73, 23.37], [-9.54, 7.84, 23.31], [-9.53, 4.73, 24.89], [-7.91, 5.65, 24.95], [-4.77, 2.47, 7.67], [-3.18, 3.36, 7.44], [-6.36, 0.02, 9.0], [-4.77, 1.12, 9.04], [-4.77, 2.26, 10.65], [-6.36, 3.38, 10.62], [-6.36, 0.0, 12.22], [-4.77, 1.12, 12.22], [-4.77, 2.25, 13.81], [-6.36, 3.37, 13.81], [-3.18, 0.0, 15.4], [-4.77, 1.12, 15.4], [-4.77, 2.25, 16.99], [-3.18, 3.37, 16.99], [-6.36, 0.0, 18.58], [-4.77, 1.12, 18.58], [-4.78, 2.25, 20.15], [-6.36, 3.38, 20.17], [-6.37, 0.01, 21.7], [-4.78, 1.12, 21.73], [-4.79, 2.25, 23.35], [-6.36, 3.37, 23.39], [-6.36, 0.22, 24.63], [-4.76, 1.07, 24.89], [-4.77, 6.96, 7.67], [-3.18, 7.86, 7.44], [-6.36, 4.51, 9.0], [-4.77, 5.61, 9.04], [-4.77, 6.75, 10.65], [-6.36, 7.88, 10.62], [-6.36, 4.5, 12.22], [-4.77, 5.62, 12.22], [-4.77, 6.74, 13.81], [-6.36, 7.87, 13.81], [-3.18, 4.5, 15.4], [-4.77, 5.62, 15.4], [-4.77, 6.74, 16.99], [-3.18, 7.87, 16.99], [-6.36, 4.5, 18.58], [-4.77, 5.62, 18.58], [-4.77, 6.74, 20.16], [-6.37, 7.86, 20.15], [-6.36, 4.49, 21.77], [-4.77, 5.62, 21.75], [-4.78, 6.76, 23.36], [-6.37, 7.85, 23.3], [-6.33, 4.62, 24.92], [-4.74, 5.65, 24.92], [-1.59, 2.47, 7.67], [-12.72, 3.36, 7.44], [-3.18, 0.02, 9.0], [-1.59, 1.12, 9.04], [-1.59, 2.26, 10.65], [-3.18, 3.38, 10.62], [-3.18, 0.0, 12.22], [-1.59, 1.12, 12.22], [-1.59, 2.25, 13.81], [-3.18, 3.37, 13.81], [-0.0, 0.0, 15.4], [-1.59, 1.12, 15.4], [-1.59, 2.25, 16.99], [-0.0, 3.37, 16.99], [-3.18, 0.0, 18.58], [-1.59, 1.12, 18.58], [-1.59, 2.24, 20.16], [-3.18, 3.36, 20.14], [-3.18, 0.01, 21.71], [-1.59, 1.13, 21.74], [-1.57, 2.26, 23.35], [-3.19, 3.33, 23.27], [-3.15, 0.23, 24.67], [-1.58, 1.16, 24.91], [-1.59, 6.96, 7.67], [-12.72, 7.86, 7.44], [-3.18, 4.51, 9.0], [-1.59, 5.61, 9.04], [-1.59, 6.75, 10.65], [-3.18, 7.88, 10.62], [-3.18, 4.5, 12.22], [-1.59, 5.62, 12.22], [-1.59, 6.74, 13.81], [-3.18, 7.87, 13.81], [-0.0, 4.5, 15.4], [-1.59, 5.62, 15.4], [-1.59, 6.74, 16.99], [-0.0, 7.87, 16.99], [-3.18, 4.5, 18.58], [-1.59, 5.62, 18.58], [-1.59, 6.75, 20.16], [-3.18, 7.86, 20.15], [-3.18, 4.5, 21.68], [-1.59, 5.62, 21.75], [-1.6, 6.75, 23.36], [-3.17, 7.86, 23.32], [-3.22, 4.68, 24.58], [-1.63, 5.56, 24.93], [-11.13, 2.47, 7.67], [-9.54, 3.36, 7.44], [-12.72, 0.02, 9.0], [-11.13, 1.12, 9.04], [-11.13, 2.26, 10.65], [-12.72, 3.38, 10.62], [0.0, 0.0, 12.22], [-11.13, 1.12, 12.22], [-11.13, 2.25, 13.81], [0.0, 3.37, 13.81], [-9.54, 0.0, 15.4], [-11.13, 1.12, 15.4], [-11.13, 2.25, 16.99], [-9.54, 3.37, 16.99], [0.0, 0.0, 18.58], [-11.13, 1.12, 18.58], [-11.12, 2.24, 20.17], [-12.72, 3.36, 20.15], [-12.72, 0.01, 21.75], [-11.13, 1.14, 21.77], [-11.13, 2.27, 23.41], [-12.72, 3.37, 23.33], [-0.04, 0.1, 24.85], [-11.16, 1.08, 24.95], [-11.13, 6.96, 7.67], [-9.54, 7.86, 7.44], [-12.72, 4.51, 9.0], [-11.13, 5.61, 9.04], [-11.13, 6.75, 10.65], [-12.72, 7.88, 10.62], [0.0, 4.5, 12.22], [-11.13, 5.62, 12.22], [-11.13, 6.74, 13.81], [0.0, 7.87, 13.81], [-9.54, 4.5, 15.4], [-11.13, 5.62, 15.4], [-11.13, 6.74, 16.99], [-9.54, 7.87, 16.99], [0.0, 4.5, 18.58], [-11.13, 5.62, 18.58], [-11.12, 6.74, 20.16], [-12.71, 7.87, 20.17], [-12.71, 4.5, 21.71], [-11.13, 5.62, 21.74], [-11.13, 6.76, 23.35], [-0.01, 7.86, 23.35], [-0.0, 4.74, 24.67], [-11.15, 5.64, 24.9], [-3.22, 5.12, 42.88], [-1.11, 8.13, 42.96], [-3.22, 0.63, 40.44], [-5.34, 6.63, 40.45], [-3.23, 5.12, 37.82], [-5.35, 2.12, 37.82], [-3.23, 0.62, 35.24], [-5.35, 6.62, 35.24], [-3.23, 5.12, 32.66], [-1.11, 8.11, 32.66], [-3.35, 0.82, 29.65], [-5.33, 6.81, 30.16], [-3.14, 5.67, 27.62], [-0.58, 7.98, 27.4], [-7.46, 8.12, 42.88], [-5.35, 2.13, 42.96], [-7.46, 3.63, 40.44], [-9.58, 0.63, 40.45], [-7.47, 8.11, 37.82], [-9.59, 5.12, 37.82], [-7.47, 3.62, 35.24], [-9.59, 0.62, 35.24], [-7.47, 8.11, 32.66], [-5.35, 2.12, 32.66], [-7.5, 3.52, 30.27], [-9.53, 0.47, 30.0], [-7.61, 7.32, 27.41], [-5.76, 3.3, 27.28], [-11.7, 2.12, 42.88], [-9.59, 5.13, 42.96], [-11.7, 6.62, 40.44], [-1.1, 3.63, 40.45], [-11.71, 2.12, 37.82], [-1.11, 8.11, 37.82], [-11.71, 6.62, 35.24], [-1.11, 3.62, 35.24], [-11.71, 2.12, 32.66], [-9.59, 5.12, 32.66], [-11.67, 6.55, 30.17], [-1.22, 3.65, 30.06], [-11.86, 2.06, 27.58], [-9.72, 4.62, 27.84]], "relaxed_positions_A": [[-7.95, 2.47, 7.67], [-6.36, 3.36, 7.44], [-9.54, 0.02, 9.0], [-7.95, 1.12, 9.04], [-7.95, 2.26, 10.65], [-9.54, 3.38, 10.62], [-9.54, 0.0, 12.22], [-7.95, 1.12, 12.22], [-7.95, 2.25, 13.81], [-9.54, 3.37, 13.81], [-6.36, 0.0, 15.4], [-7.95, 1.12, 15.4], [-7.95, 2.25, 16.99], [-6.36, 3.37, 16.99], [-9.54, 0.0, 18.58], [-7.95, 1.12, 18.58], [-7.95, 2.25, 20.17], [-9.54, 3.37, 20.18], [-9.53, 0.01, 21.73], [-7.95, 1.15, 21.77], [-7.96, 2.28, 23.43], [-9.54, 3.39, 23.43], [-9.57, 0.2, 24.67], [-7.96, 1.06, 24.97], [-7.95, 6.96, 7.67], [-6.36, 7.86, 7.44], [-9.54, 4.51, 9.0], [-7.95, 5.61, 9.04], [-7.95, 6.75, 10.65], [-9.54, 7.88, 10.62], [-9.54, 4.5, 12.22], [-7.95, 5.62, 12.22], [-7.95, 6.74, 13.81], [-9.54, 7.87, 13.81], [-6.36, 4.5, 15.4], [-7.95, 5.62, 15.4], [-7.95, 6.74, 16.99], [-6.36, 7.87, 16.99], [-9.54, 4.5, 18.58], [-7.95, 5.62, 18.58], [-7.95, 6.73, 20.17], [-9.54, 7.87, 20.16], [-9.54, 4.49, 21.78], [-7.95, 5.61, 21.76], [-7.94, 6.72, 23.38], [-9.54, 7.84, 23.32], [-9.53, 4.73, 24.9], [-7.91, 5.66, 24.96], [-4.77, 2.47, 7.67], [-3.18, 3.36, 7.44], [-6.36, 0.02, 9.0], [-4.77, 1.12, 9.04], [-4.77, 2.26, 10.65], [-6.36, 3.38, 10.62], [-6.36, 0.0, 12.22], [-4.77, 1.12, 12.22], [-4.77, 2.25, 13.81], [-6.36, 3.37, 13.81], [-3.18, 0.0, 15.4], [-4.77, 1.12, 15.4], [-4.77, 2.25, 16.99], [-3.18, 3.37, 16.99], [-6.36, 0.0, 18.58], [-4.77, 1.12, 18.58], [-4.78, 2.25, 20.16], [-6.36, 3.38, 20.17], [-6.37, 0.01, 21.71], [-4.78, 1.12, 21.74], [-4.79, 2.25, 23.36], [-6.36, 3.37, 23.39], [-6.35, 0.22, 24.64], [-4.76, 1.07, 24.9], [-4.77, 6.96, 7.67], [-3.18, 7.86, 7.44], [-6.36, 4.51, 9.0], [-4.77, 5.61, 9.04], [-4.77, 6.75, 10.65], [-6.36, 7.88, 10.62], [-6.36, 4.5, 12.22], [-4.77, 5.62, 12.22], [-4.77, 6.74, 13.81], [-6.36, 7.87, 13.81], [-3.18, 4.5, 15.4], [-4.77, 5.62, 15.4], [-4.77, 6.74, 16.99], [-3.18, 7.87, 16.99], [-6.36, 4.5, 18.58], [-4.77, 5.62, 18.58], [-4.78, 6.74, 20.17], [-6.37, 7.86, 20.15], [-6.36, 4.49, 21.77], [-4.77, 5.62, 21.75], [-4.77, 6.76, 23.37], [-6.36, 7.85, 23.3], [-6.33, 4.63, 24.92], [-4.74, 5.65, 24.93], [-1.59, 2.47, 7.67], [-12.72, 3.36, 7.44], [-3.18, 0.02, 9.0], [-1.59, 1.12, 9.04], [-1.59, 2.26, 10.65], [-3.18, 3.38, 10.62], [-3.18, 0.0, 12.22], [-1.59, 1.12, 12.22], [-1.59, 2.25, 13.81], [-3.18, 3.37, 13.81], [0.0, 0.0, 15.4], [-1.59, 1.12, 15.4], [-1.59, 2.25, 16.99], [0.0, 3.37, 16.99], [-3.18, 0.0, 18.58], [-1.59, 1.12, 18.58], [-1.59, 2.24, 20.16], [-3.18, 3.36, 20.14], [-3.18, 0.01, 21.72], [-1.59, 1.13, 21.74], [-1.57, 2.26, 23.35], [-3.19, 3.33, 23.27], [-3.15, 0.23, 24.68], [-1.58, 1.17, 24.92], [-1.59, 6.96, 7.67], [-12.72, 7.86, 7.44], [-3.18, 4.51, 9.0], [-1.59, 5.61, 9.04], [-1.59, 6.75, 10.65], [-3.18, 7.88, 10.62], [-3.18, 4.5, 12.22], [-1.59, 5.62, 12.22], [-1.59, 6.74, 13.81], [-3.18, 7.87, 13.81], [0.0, 4.5, 15.4], [-1.59, 5.62, 15.4], [-1.59, 6.74, 16.99], [0.0, 7.87, 16.99], [-3.18, 4.5, 18.58], [-1.59, 5.62, 18.58], [-1.58, 6.75, 20.16], [-3.18, 7.86, 20.16], [-3.18, 4.5, 21.69], [-1.59, 5.62, 21.74], [-1.59, 6.75, 23.37], [-3.17, 7.86, 23.32], [-3.22, 4.67, 24.59], [-1.63, 5.56, 24.93], [-11.13, 2.47, 7.67], [-9.54, 3.36, 7.44], [-12.72, 0.02, 9.0], [-11.13, 1.12, 9.04], [-11.13, 2.26, 10.65], [-12.72, 3.38, 10.62], [0.0, 0.0, 12.22], [-11.13, 1.12, 12.22], [-11.13, 2.25, 13.81], [0.0, 3.37, 13.81], [-9.54, 0.0, 15.4], [-11.13, 1.12, 15.4], [-11.13, 2.25, 16.99], [-9.54, 3.37, 16.99], [0.0, 0.0, 18.58], [-11.13, 1.12, 18.58], [-11.12, 2.24, 20.17], [-12.72, 3.36, 20.15], [-12.72, 0.01, 21.75], [-11.12, 1.14, 21.77], [-11.13, 2.26, 23.41], [-12.71, 3.37, 23.33], [-0.04, 0.1, 24.84], [-11.16, 1.09, 24.96], [-11.13, 6.96, 7.67], [-9.54, 7.86, 7.44], [-12.72, 4.51, 9.0], [-11.13, 5.61, 9.04], [-11.13, 6.75, 10.65], [-12.72, 7.88, 10.62], [0.0, 4.5, 12.22], [-11.13, 5.62, 12.22], [-11.13, 6.74, 13.81], [0.0, 7.87, 13.81], [-9.54, 4.5, 15.4], [-11.13, 5.62, 15.4], [-11.13, 6.74, 16.99], [-9.54, 7.87, 16.99], [0.0, 4.5, 18.58], [-11.13, 5.62, 18.58], [-11.12, 6.74, 20.16], [-12.71, 7.87, 20.17], [-12.71, 4.5, 21.72], [-11.13, 5.62, 21.74], [-11.13, 6.76, 23.35], [-0.01, 7.86, 23.35], [-0.0, 4.74, 24.68], [-11.14, 5.65, 24.91], [-3.22, 5.13, 42.89], [-1.1, 8.14, 42.97], [-3.22, 0.64, 40.45], [-5.34, 6.64, 40.46], [-3.22, 5.13, 37.83], [-5.34, 2.13, 37.83], [-3.22, 0.63, 35.26], [-5.34, 6.63, 35.26], [-3.22, 5.13, 32.68], [-1.11, 8.13, 32.68], [-3.33, 0.81, 29.72], [-5.33, 6.81, 30.17], [-3.15, 5.65, 27.65], [-0.56, 7.94, 27.39], [-7.46, 8.13, 42.89], [-5.34, 2.14, 42.97], [-7.46, 3.64, 40.45], [-9.58, 0.65, 40.46], [-7.46, 8.13, 37.83], [-9.58, 5.13, 37.83], [-7.46, 3.63, 35.26], [-9.58, 0.63, 35.26], [-7.46, 8.13, 32.68], [-5.34, 2.13, 32.68], [-7.5, 3.53, 30.29], [-9.53, 0.47, 30.01], [-7.62, 7.34, 27.42], [-5.79, 3.28, 27.28], [-11.7, 2.14, 42.89], [-9.58, 5.14, 42.97], [-11.7, 6.64, 40.45], [-1.1, 3.64, 40.46], [-11.7, 2.13, 37.83], [-1.11, 8.13, 37.83], [-11.7, 6.63, 35.26], [-1.11, 3.63, 35.26], [-11.7, 2.13, 32.68], [-9.58, 5.13, 32.68], [-11.67, 6.55, 30.19], [-1.21, 3.67, 30.08], [-11.88, 2.04, 27.6], [-9.73, 4.6, 27.85]], "largest_force_eV_per_A": 0.037}, "notes_on_the_results": {"warnings": ["The joined cell has rearranged, moving an atom of I in RbI by 1.3 Å, and another search could end elsewhere."]}, "run_times": ["structure search with the learned potential PET-MAD and D3 (234 atoms): 953 s on 16 vCPUs (AMD EPYC).", "r²SCAN+rVV10 potentials and edges of a bulk crystal in our DFT code, 2 runs (2 atoms): 3 to 6 s each on 16 vCPUs (AMD EPYC).", "HSE06 band edges of a bulk crystal in our DFT code, 2 runs (2 atoms): 4 to 5 s each on 16 vCPUs (AMD EPYC).", "r²SCAN+rVV10 relaxation of a slab in our DFT code, 3 runs (42 to 234 atoms): 19 to 628 s each on 16 vCPUs (AMD EPYC, Intel Xeon).", "r²SCAN+rVV10 single point of a slab in our DFT code (234 atoms): 424 s on 60 vCPUs (Intel Xeon).", "r²SCAN+rVV10 single point of a slab in our DFT code, 2 runs (42 to 192 atoms): 29 to 125 s each on 16 vCPUs (AMD EPYC)."]}